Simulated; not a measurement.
{"series": "Adsorption of the dimethylaminosilanes on amorphous HfO₂ with 6.7 OH per nm²", "what_changes": "the number of amino groups", "about": "These values are gathered from the members' own records, and the series may have further members that aren't given here. A pair of members is compared in the methods that have both. The methods disagree on it if two put it in opposite orders, each by more than any stated margin, and it's otherwise too close to tell if one is within that margin. Signs are counted likewise. A percentage is null where the mean size is within the margin. Agreement between methods doesn't show that they're right.", "quantities": [{"quantity": "adsorption energy, in eV", "methods_and_checks": ["Plane-wave PAW DFT, with one adsorbate in a periodic slab's cell. A learned potential proposed the poses, r²SCAN+rVV10 relaxed the best, and the other functionals took its lowest structure, which they relaxed again on metals and left as it was elsewhere, so another form may be lower in them. Each value is for the lowest structure found in which the adsorbate stays whole, counted from the clean slab and the free adsorbate, and is negative for binding. A member that reacted in every start, or in effect in its lowest structure, is missing. Reactions weren't searched for and no barrier was calculated, so a member with no remark on a lower product may be only metastable too. Members can also differ in their cell, as each one's coverage shows, and unlike surfaces in their slab's thickness and in how fully they're ended."], "members": [{"member": "SiH4", "note": "0.8 per nm²; H partly bonded to the surface's Hf at 2.63 Å, reaching below the outermost atoms; its class is unchecked against measurements", "r²SCAN+rVV10": -0.4, "rev-vdW-DF2": -0.33, "RPBE-D3": -0.39, "HSE06-D3": -0.51, "ωB97M-V": -0.45}, {"member": "SiH3(NMe2)", "note": "0.8 per nm²; N bonded to the surface's Hf at 2.60 Å, reaching below the outermost atoms; its class is unchecked against measurements", "r²SCAN+rVV10": -1.05, "rev-vdW-DF2": -0.84, "RPBE-D3": -0.91, "HSE06-D3": -1.13, "ωB97M-V": -1.17}, {"member": "SiH2(NMe2)2", "note": "0.8 per nm²; N bonded to the surface's Hf at 2.64 Å, reaching below the outermost atoms; its class is unchecked against measurements", "r²SCAN+rVV10": -1.14, "rev-vdW-DF2": -0.88, "RPBE-D3": -1.04, "HSE06-D3": -1.28, "ωB97M-V": -1.28}, {"member": "SiH(NMe2)3", "note": "0.8 per nm²; H partly bonded to the surface's Hf at 2.42 Å, hydrogen-bonded; its class is unchecked against measurements", "r²SCAN+rVV10": -1.25, "rev-vdW-DF2": -1.04, "RPBE-D3": -1.24, "HSE06-D3": -1.42, "ωB97M-V": -1.31}], "agreement": {"margin": 0.05, "all methods": {"on_each_member's_sign": {"agree": 4, "disagree": 0}, "on_each_pair's_order": {"agree": 4, "disagree": 0, "too_close_to_tell": 2}}, "rev-vdW-DF2 against r²SCAN+rVV10": {"on_each_member's_sign": {"agree": 4, "disagree": 0}, "on_each_pair's_order": {"agree": 5, "disagree": 0, "too_close_to_tell": 1}, "mean_difference": 0.188, "mean_absolute_difference_as_percent_of_the_mean_size": 19.5, "mean_absolute_difference_in_changes_between_members_as_percent_of_their_mean_size": 21.6}, "RPBE-D3 against r²SCAN+rVV10": {"on_each_member's_sign": {"agree": 4, "disagree": 0}, "on_each_pair's_order": {"agree": 6, "disagree": 0}, "mean_difference": 0.065, "mean_absolute_difference_as_percent_of_the_mean_size": 6.8, "mean_absolute_difference_in_changes_between_members_as_percent_of_their_mean_size": 18.2}, "HSE06-D3 against r²SCAN+rVV10": {"on_each_member's_sign": {"agree": 4, "disagree": 0}, "on_each_pair's_order": {"agree": 6, "disagree": 0}, "mean_difference": -0.125, "mean_absolute_difference_as_percent_of_the_mean_size": 13.0, "mean_absolute_difference_in_changes_between_members_as_percent_of_their_mean_size": 11.4}, "ωB97M-V against r²SCAN+rVV10": {"on_each_member's_sign": {"agree": 4, "disagree": 0}, "on_each_pair's_order": {"agree": 5, "disagree": 0, "too_close_to_tell": 1}, "mean_difference": -0.0925, "mean_absolute_difference_as_percent_of_the_mean_size": 9.6, "mean_absolute_difference_in_changes_between_members_as_percent_of_their_mean_size": 12.5}}}]}